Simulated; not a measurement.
{"reaction": "Co(acac)2 + AlH(CH3)2 → CoH(acac) + Al(acac)(CH3)2", "what": "Exchange of ligands in the gas: acac on Co changes places with H on the Al of AlH(CH3)2.", "abbreviations": {"acac": "acetylacetonate, C5H7O2"}, "about": "One reaction of two uncharged molecules in the gas. The first is a precursor for atomic layer or chemical vapour deposition, a fragment of one or the product of its earlier exchanges, and the other a co-reactant, etchant, by-product or radical that it may meet. Such reactions run where doses overlap, and are only analogues of those on a surface. The reaction was listed by rule, so the same pair may react faster in another way, and its molecules may never have been made. Each is taken as a monomer, though some, such as BH3 and many of Al's, dimerise. Formulas show which atoms are joined, and no multiple bonds.", "method": {"program": "PySCF 2.15.1, in Gaussian basis sets with density fitting. Elements beyond Kr have scalar-relativistic core potentials, and lighter ones no relativity.", "search": "The learned potential OrbMol-v2 searched each molecule's shapes, conformers and spins. It sought the path from random guesses with the bonds half made, and by drawing the free molecules together, and followed each saddle down on both sides. Isomers of one complex are taken to interconvert freely.", "structures": "The lowest few forms of each molecule and the lowest path's saddles were relaxed in ωB97X-D3(BJ), in def2-TZVP with def2-SVP on C and H. So were that path's intermediates, and the reactants' complex and the deepest one where the potential binds them by over 34 kJ/mol, in one whole spin. That functional also gave the harmonic vibrations (by finite differences), the dipoles, the Mayer bond orders and the Hirshfeld charges, whose free atoms are spherical, spin-restricted Hartree–Fock ones.", "energies": "Single points on those structures in def2-TZVPD, with no counterpoise correction. ωB97M-V is the main method, and each molecule has the spin that is lowest in it. Open shells are unrestricted, and so is a singlet saddle, pair's complex or molecule with a partly filled d shell, where ωB97X-D3(BJ) finds that lower. Those states were tested for stability only in that functional, from which the others start. The d⁰ molecules of Cr, Ru and Os were tested too, unless a doubt says otherwise, but are taken as open shells only where all four functionals prefer that by 8 kJ/mol or more, since exact exchange favours it. Other singlet molecules are restricted and untested. r²SCAN has no exact exchange, and usually puts barriers too low. Spin–orbit coupling is left out, but for the levels of free O, OH and halogen atoms, which are from separate first-order PBE0 runs in our DFT code.", "thermal_terms": "Ideal gases at 1 bar, of rigid rotors with unscaled harmonic vibrations, each in one conformer. The entropy of modes under about 100 cm⁻¹ is damped by Grimme's formula. All the methods share these terms.", "rates": "Transition-state theory from the free reactants over each saddle, with Eckart's tunnelling. That is in series with their meeting, as hard spheres 5 Å across, and with the products' parting, by detailed balance with such a meeting (or for a single product, with its falling apart at kT/h). They're forward rates, in the limit of high pressure, with any complex in a steady state. An error of 10 kJ/mol changes one eightfold at 300 °C. The shared entropies' error can be tenfold too, and isn't in the spread."}, "known_errors": ["Against measurements on small molecules, ωB97M-V missed three of our five marks. Its reaction enthalpies are off by 7 kJ/mol on average (8%) in 27 cases with no transition metal, which passed, and by 20 (24%) in 14 with one, which missed. Its 16 rates of abstraction are off threefold on average, which passed. Its 12 other rates are off twentyfold, and their changes between like cases by 106%, which missed. The worst are its only two of transition metals: Ti(NMe2)4 with NH3 is ten million times too slow, for no known reason, and Fe(CO)4 with H2, which changes spin, 20,000 times too fast. Its 20 activation energies are off by 7 kJ/mol (42%), which missed. In that order CCSD(T), which lacks that Ti case, is off by 6%, 16%, elevenfold, eightfold and 21%. Four more cases have no calculated rate. Nearly all the rates are of silanes and germanes, and none is of Mo, W, Ru, Rh or Ir, nor of an exchange between centres, a silylation, an addition to an oxo or a transfer of O.", "In 47 random cases with a rate, most of them small, a separate search from other random starts gave one over ten times higher in 1 (2%), by 300,000 times, and over ten times lower in 2.", "DFT refines only the potential's lowest saddle for a stage, unless that fails. "], "molecules": {"Co(acac)2": {"spin": "quartet", "reacting_bonds": ["Co–O 1.95 Å, order 0.48; summed over that group's 2 donor atoms, 0.97"], "charges_e": ["Co +0.43"], "dipole_D": 0.01, "symmetry_number": 4}, "AlH(CH3)2": {"spin": "singlet", "reacting_bonds": ["Al–H 1.59 Å, order 0.94"], "charges_e": ["Al +0.55"], "dipole_D": 0.75, "symmetry_number": 2}, "CoH(acac)": {"spin": "quartet", "reacting_bonds": ["Co–H 1.58 Å, order 0.98"], "charges_e": ["Co +0.37"], "dipole_D": 4.15, "symmetry_number": 1}, "Al(acac)(CH3)2": {"spin": "singlet", "reacting_bonds": ["Al–O 1.85 Å, order 0.67; summed over that group's 2 donor atoms, 1.34"], "charges_e": ["Al +0.50"], "dipole_D": 4.59, "symmetry_number": 2}}, "reaction_enthalpy_at_298_K_kJ_mol": {"ωB97M-V": -70.1, "PW6B95-D3(BJ)": -69.1, "PBE0-D3(BJ)": -68.2, "r²SCAN-D4": -72.7, "range": "4.5 kJ/mol, 6% of their mean size", "signs": "agree"}, "of_which_zero_point_kJ_mol": 1.7, "reaction_entropy_at_298_K_J_mol_K": 8.3, "ωB97M-V_reaction_free_energy_at_1_bar_kJ_mol": {"100 °C": -73.9, "200 °C": -75.9, "300 °C": -78.0, "400 °C": -80.4}, "paths": [{"whole_spin": "quartet", "tries": 296, "path": "The lowest found. A lower one may exist.", "stages": [{"imaginary_mode_cm-1": "61i", "enthalpy_over_the_free_reactants_at_298_K_kJ_mol": {"ωB97M-V": -85.7, "PW6B95-D3(BJ)": -86.8, "PBE0-D3(BJ)": -80.7, "r²SCAN-D4": -84.3, "range": "6.1 kJ/mol, 7% of their mean size", "signs": "agree"}, "of_which_zero_point_kJ_mol": 6.9, "entropy_at_298_K_J_mol_K": -185.4, "parting": ["Co–O 1.99 Å, order 0.45; summed over that group's 2 donor atoms, 0.77", "Al–H 1.62 Å, order 0.91"], "forming": ["Co–H 2.74 Å, order 0.05", "Al–O 1.94 Å, order 0.39"], "charge_on_the_first_reactants_atoms_e": 0.26, "spin_on_them": 2.98, "structure_Å": "Co 0.00 0.00 0.00; C -1.73 3.32 2.08; H -0.77 3.79 2.30; H -2.47 4.07 1.78; H -2.08 2.82 3.00; C -1.53 2.26 1.02; O -0.48 1.58 1.11; C -2.55 2.08 0.04; H -3.43 2.72 0.12; C -2.52 1.21 -1.03; C -3.65 1.18 -2.03; H -3.28 1.55 -3.00; H -4.49 1.80 -1.70; H -3.98 0.14 -2.18; O -1.55 0.35 -1.26; C 3.97 -1.37 0.18; H 4.43 -0.49 0.66; H 4.17 -1.29 -0.90; H 4.42 -2.29 0.58; C 2.48 -1.31 0.40; O 1.92 -0.24 -0.01; C 1.83 -2.41 1.01; H 2.45 -3.25 1.29; C 0.45 -2.48 1.31; C -0.08 -3.71 2.00; H -0.63 -3.41 2.90; H 0.70 -4.43 2.26; H -0.81 -4.20 1.33; O -0.41 -1.59 1.05; Al -0.50 -0.04 -2.84; C -1.49 0.27 -4.51; H -1.73 1.34 -4.70; H -2.42 -0.31 -4.59; H -0.85 -0.04 -5.36; C -0.05 -1.92 -2.42; H 0.57 -2.33 -3.24; H 0.52 -2.12 -1.50; H -0.96 -2.55 -2.37; H 0.66 1.02 -2.46"}, {"saddle_between": "an intermediate with both the old and the new bonds and the products' complex, by descents on the potential, whose saddle is like this one", "imaginary_mode_cm-1": "75i", "enthalpy_over_the_free_reactants_at_298_K_kJ_mol": {"ωB97M-V": -101.6, "PW6B95-D3(BJ)": -105.0, "PBE0-D3(BJ)": -100.9, "r²SCAN-D4": -107.5, "range": "6.6 kJ/mol, 6% of their mean size", "signs": "agree"}, "of_which_zero_point_kJ_mol": 8.4, "entropy_at_298_K_J_mol_K": -184.5, "parting": ["Co–O 1.96 Å, order 0.32", "Al–H 1.78 Å, order 0.45"], "forming": ["Co–H 1.67 Å, order 0.55", "Al–O 1.86 Å, order 0.67; summed over that group's 2 donor atoms, 0.75"], "other_bonds_between_the_two": ["Co–Al 2.83 Å, order 0.23"], "charge_on_the_first_reactants_atoms_e": 0.14, "spin_on_them": 2.9, "structure_Å": "Co 0.00 0.00 0.00; C 2.49 0.75 3.34; H 2.66 1.64 3.95; H 3.44 0.43 2.87; H 2.15 -0.08 3.98; C 1.47 0.98 2.25; O 1.22 -0.03 1.51; C 0.87 2.25 2.12; H 1.19 3.02 2.82; C -0.10 2.61 1.16; C -0.66 4.01 1.16; H -1.76 3.95 1.29; H -0.47 4.47 0.18; H -0.24 4.63 1.95; O -0.57 1.83 0.27; C -3.21 -4.53 -2.37; H -2.49 -5.36 -2.43; H -4.12 -4.86 -1.87; H -3.44 -4.23 -3.41; C -2.55 -3.36 -1.67; O -1.48 -2.94 -2.22; C -3.13 -2.84 -0.51; H -4.09 -3.23 -0.17; C -2.50 -1.85 0.27; C -3.15 -1.27 1.49; H -2.48 -1.38 2.35; H -4.12 -1.73 1.71; H -3.30 -0.19 1.32; O -1.34 -1.44 -0.03; Al -0.69 -1.27 -2.43; C 0.46 -1.63 -3.98; H 1.20 -2.41 -3.77; H -0.13 -1.97 -4.85; H 1.02 -0.73 -4.29; C -2.10 0.11 -2.50; H -3.10 -0.32 -2.28; H -2.16 0.55 -3.51; H -1.96 0.95 -1.80; H 0.62 -0.61 -1.43"}], "lowest_complexes_found": [{"what": "an intermediate with both the old and the new bonds", "enthalpy_over_the_free_reactants_at_298_K_kJ_mol": {"ωB97M-V": -134.1, "PW6B95-D3(BJ)": -135.2, "PBE0-D3(BJ)": -132.6, "r²SCAN-D4": -138.0, "range": "5.4 kJ/mol, 4% of their mean size", "signs": "agree"}, "entropy_at_298_K_J_mol_K": -168.3, "parting": ["Co–O 2.00 Å, order 0.41; summed over that group's 2 donor atoms, 0.56", "Al–H 1.71 Å, order 0.56"], "forming": ["Co–H 1.74 Å, order 0.43", "Al–O 1.85 Å, order 0.58"], "other_bonds_between_the_two": ["Co–Al 2.75 Å, order 0.23"], "charge_on_the_first_reactants_atoms_e": 0.11, "spin_on_them": 2.92}, {"what": "the products' complex", "enthalpy_over_the_free_reactants_at_298_K_kJ_mol": {"ωB97M-V": -140.5, "PW6B95-D3(BJ)": -134.8, "PBE0-D3(BJ)": -131.4, "r²SCAN-D4": -141.8, "range": "10.4 kJ/mol, 8% of their mean size", "signs": "agree"}, "entropy_at_298_K_J_mol_K": -179.2, "parting": ["Co–O 2.13 Å, order 0.20", "Al–H 4.45 Å, order 0.00"], "forming": ["Co–H 1.59 Å, order 0.99", "Al–O 1.87 Å, order 0.65; summed over that group's 2 donor atoms, 1.18"], "charge_on_the_first_reactants_atoms_e": 0.17, "spin_on_them": 2.93}, {"what": "the reactants' complex", "enthalpy_over_the_free_reactants_at_298_K_kJ_mol": {"ωB97M-V": -98.5, "PW6B95-D3(BJ)": -99.3, "PBE0-D3(BJ)": -93.8, "r²SCAN-D4": -97.6, "range": "5.5 kJ/mol, 6% of their mean size", "signs": "agree"}, "entropy_at_298_K_J_mol_K": -176.3, "parting": ["Co–O 1.98 Å, order 0.47; summed over that group's 2 donor atoms, 0.79", "Al–H 1.61 Å, order 0.94"], "forming": ["Co–H 4.38 Å, order 0.00", "Al–O 1.95 Å, order 0.40"], "charge_on_the_first_reactants_atoms_e": 0.3, "spin_on_them": 2.98}]}], "rates": {"°C": [100, 200, 300, 400], "log10_rate_constant_cm3_per_molecule_and_s": {"ωB97M-V": [-9.5, -9.4, -9.4, -9.5], "PW6B95-D3(BJ)": [-9.5, -9.4, -9.4, -9.5], "PBE0-D3(BJ)": [-9.5, -9.4, -9.4, -9.7], "r²SCAN-D4": [-9.5, -9.4, -9.4, -9.6], "range": [0.0, 0.0, 0.0, 0.2]}, "ωB97M-V_log10_chance_per_collision": [0.0, 0.0, 0.0, -0.2], "ωB97M-V_limited_at_300_°C_by": "the reactants' meeting, so this is only a ceiling, and the need to line up can make the real rate far lower", "ωB97M-V_tunnelling_factor_at_the_highest_saddle": [1.0, 1.0, 1.0, 1.0]}, "doubts": ["Some of these results are doubtful; see the notes after them."], "notes_on_the_results": {"doubts": ["Its highest saddle lies below the free reactants in electronic energy, where transition-state theory overstates the rate. No barrier was sought on the way into the complex before it."]}, "run_times": ["search over shapes, conformers and spins, with the learned potential OrbMol-v2 (29 atoms): 114 s on 16 vCPUs (Intel Xeon).", "ωB97X-D3(BJ) relaxations and vibrations, and single points in four functionals, in PySCF (29 atoms): 11,269 s on 16 vCPUs (Intel Xeon).", "search over shapes, conformers and spins, with the learned potential OrbMol-v2, 3 runs (10 to 23 atoms): 15 to 71 s each on 4 vCPUs (AMD EPYC).", "ωB97X-D3(BJ) relaxations and vibrations, and single points in four functionals, in PySCF (10 atoms): 106 s on 4 vCPUs (AMD EPYC).", "ωB97X-D3(BJ) relaxations and vibrations, and single points in four functionals, in PySCF, 2 runs (16 to 23 atoms): 1,598 to 2,475 s each on 8 vCPUs (AMD EPYC).", "search for a reaction's path, with the learned potential OrbMol-v2, 2 runs (39 atoms): 3,306 to 5,188 s each on 16 vCPUs (AMD EPYC).", "ωB97X-D3(BJ) saddle search and vibrations, and single points in four functionals, in PySCF, 2 runs (39 atoms): 13,725 to 23,742 s each on 32 vCPUs (AMD EPYC, Intel Xeon).", "ωB97X-D3(BJ) relaxation of a complex, its vibrations, and single points in four functionals, in PySCF, 3 runs (39 atoms): 15,479 to 21,880 s each on 32 vCPUs (AMD EPYC)."]}